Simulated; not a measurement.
{"material": "amorphous Mg₃₈Si₃₅Sc₂₇ oxide", "family": "silicate, aluminate and oxynitride glasses", "design": {"Al": 0, "Mg": 38, "Sr": 0, "La": 0, "Y": 0, "Sc": 27, "Ta": 0, "Ti": 0, "nitrogen": 0}, "nominal_atomic_percent": {"Mg": 15.29, "Si": 14.09, "Sc": 10.87, "O": 59.76}, "method": "One small cell of this glass, which a learned potential quenched from the melt. r²SCAN in the DFT code relaxed the atoms without spin, in a cell whose volume the potential had set, and HSE06 was run on the result. A gap lies between a cell's highest filled and lowest empty levels at Γ, so tail and defect states count. The formation energy is from the elements' crystals and O₂ and N₂ molecules, with no correction. The quench is many orders of magnitude faster than any real melt's, and the glass has no hydrogen or pores, so a deposited film may be denser or lighter. This composition may crystallise or unmix when it is really melted.", "check_against_measurements": "None of these values has been checked against measurements.", "atoms_in_the_cell": {"Mg": 12, "O": 49, "Sc": 10, "Si": 11}, "shows_crystalline_order": false, "formation_energy_ev_per_atom": -3.157, "r2scan_gap_ev": 4.6, "hse06_gap_ev": 5.681, "relaxation": {"converged": true, "steps": 6, "energy_change_ev": -0.095, "largest_force_left_ev_per_angstrom": 0.028}, "structure_from_the_learned_potential": {"cubic_cell_side_angstrom": 10.014, "positions_angstrom": {"Mg": [[9.216, 5.581, 3.159], [6.52, 4.858, 4.904], [6.658, 5.43, 7.873], [1.334, 1.961, 6.932], [6.041, 9.434, 4.471], [1.903, 9.303, 0.304], [9.614, 0.846, 1.186], [7.993, 5.653, 0.2], [6.651, 2.181, 6.752], [2.227, 4.429, 4.6], [3.651, 6.569, 9.926], [4.77, 1.813, 4.131]], "O": [[6.631, 6.599, 6.155], [3.648, 3.044, 7.894], [2.511, 7.731, 6.57], [8.565, 5.055, 4.939], [6.319, 3.271, 3.315], [3.367, 3.087, 3.546], [7.159, 6.982, 9.015], [7.841, 9.264, 7.99], [0.46, 9.272, 2.046], [5.823, 3.99, 6.61], [5.397, 1.008, 5.821], [6.283, 9.266, 0.17], [8.237, 2.572, 5.687], [1.96, 8.05, 3.879], [2.593, 4.732, 0.727], [6.06, 0.79, 2.887], [3.505, 0.366, 3.37], [4.807, 3.01, 0.686], [6.1, 1.816, 8.6], [5.855, 8.176, 2.67], [4.444, 8.341, 4.95], [8.991, 4.403, 7.434], [1.163, 5.703, 7.683], [5.165, 6.047, 1.154], [0.755, 4.324, 2.904], [5.489, 5.811, 3.564], [9.778, 5.07, 9.905], [2.101, 7.667, 9.155], [0.041, 9.874, 9.48], [4.518, 5.656, 8.166], [3.528, 0.658, 9.773], [7.7, 6.147, 2.053], [3.458, 8.269, 1.313], [7.887, 9.278, 5.1], [1.062, 0.76, 4.603], [9.478, 7.417, 3.957], [9.75, 0.711, 6.972], [2.722, 0.584, 6.877], [8.627, 1.555, 2.979], [1.43, 1.744, 1.168], [3.583, 5.051, 5.873], [0.79, 6.68, 1.886], [2.919, 5.645, 3.018], [0.008, 8.086, 7.382], [5.259, 8.629, 7.879], [0.744, 3.491, 5.649], [6.863, 4.235, 9.429], [1.085, 3.142, 8.561], [7.29, 2.185, 0.962]], "Sc": [[4.8, 9.78, 1.345], [4.423, 0.668, 7.85], [8.393, 7.511, 5.73], [2.664, 9.484, 5.218], [3.807, 7.515, 3.17], [9.108, 0.834, 4.934], [4.544, 7.165, 6.542], [1.986, 1.631, 3.054], [4.504, 4.33, 2.294], [2.714, 2.661, 9.833]], "Si": [[6.19, 6.629, 2.303], [9.201, 3.875, 5.879], [4.268, 4.339, 7.155], [0.287, 4.559, 8.495], [1.48, 7.302, 7.727], [0.636, 7.974, 2.96], [7.113, 2.01, 2.587], [1.67, 5.279, 1.966], [6.63, 8.507, 8.821], [6.233, 2.832, 9.865], [9.45, 9.563, 8.036]]}}, "structure_relaxed_by_dft": {"cubic_cell_side_angstrom": 10.014, "positions_angstrom": {"Mg": [[9.228, 5.57, 3.129], [6.529, 4.83, 4.905], [6.647, 5.439, 7.858], [1.337, 1.967, 6.943], [6.032, 9.431, 4.476], [1.92, 9.296, 0.307], [9.654, 0.846, 1.195], [7.976, 5.67, 0.179], [6.67, 2.203, 6.781], [2.239, 4.44, 4.612], [3.658, 6.559, 9.92], [4.768, 1.814, 4.163]], "O": [[6.643, 6.601, 6.135], [3.634, 3.055, 7.879], [2.497, 7.734, 6.589], [8.573, 5.04, 4.918], [6.325, 3.251, 3.326], [3.383, 3.105, 3.582], [7.179, 6.987, 8.967], [7.844, 9.323, 8.022], [0.471, 9.264, 2.024], [5.824, 3.999, 6.615], [5.457, 1.014, 5.828], [6.275, 9.235, 0.162], [8.245, 2.57, 5.682], [1.96, 8.042, 3.841], [2.588, 4.73, 0.741], [6.03, 0.788, 2.89], [3.478, 0.393, 3.429], [4.783, 3.028, 0.69], [6.065, 1.835, 8.603], [5.84, 8.162, 2.693], [4.421, 8.35, 4.953], [8.979, 4.409, 7.421], [1.155, 5.696, 7.706], [5.148, 6.063, 1.17], [0.776, 4.305, 2.917], [5.509, 5.793, 3.565], [9.735, 5.046, 9.902], [2.105, 7.659, 9.174], [0.083, 9.908, 9.467], [4.532, 5.678, 8.157], [3.544, 0.659, 9.746], [7.695, 6.131, 2.038], [3.469, 8.305, 1.327], [7.891, 9.248, 5.113], [1.028, 0.728, 4.577], [9.491, 7.403, 3.949], [9.774, 0.698, 6.948], [2.747, 0.62, 6.823], [8.61, 1.525, 2.972], [1.472, 1.757, 1.192], [3.585, 5.079, 5.888], [0.786, 6.651, 1.891], [2.926, 5.645, 3.029], [10.01, 8.081, 7.407], [5.276, 8.631, 7.853], [0.753, 3.48, 5.649], [6.84, 4.253, 9.423], [1.066, 3.133, 8.574], [7.256, 2.186, 0.956]], "Sc": [[4.827, 9.784, 1.333], [4.429, 0.669, 7.812], [8.405, 7.492, 5.719], [2.609, 9.471, 5.202], [3.795, 7.506, 3.166], [9.107, 0.821, 4.932], [4.523, 7.174, 6.535], [1.989, 1.663, 3.088], [4.513, 4.333, 2.31], [2.716, 2.647, 9.844]], "Si": [[6.19, 6.626, 2.305], [9.21, 3.874, 5.871], [4.267, 4.353, 7.166], [0.264, 4.548, 8.505], [1.467, 7.293, 7.752], [0.632, 7.963, 2.93], [7.098, 1.987, 2.577], [1.681, 5.27, 1.985], [6.642, 8.508, 8.8], [6.207, 2.849, 9.861], [9.455, 9.577, 8.042]]}}, "run_times": ["a learned potential's quench at 7 K/ps in LAMMPS, 4 melts to a run, 4 runs (398 to 400 atoms): 3,752 to 4,596 s each on 4 vCPUs (AMD EPYC).", "a learned potential's quench of 6 small cells in LAMMPS (77 atoms): 221 s on 4 vCPUs (AMD EPYC).", "r²SCAN relaxation, 6 runs (77 to 82 atoms): 38 to 66 s each on 16 vCPUs (Intel Xeon).", "r²SCAN single point, 6 runs (77 to 82 atoms): 7 to 13 s each on 16 vCPUs (Intel Xeon).", "HSE06 single point, 6 runs (77 to 82 atoms): 18 to 30 s each on 16 vCPUs (Intel Xeon)."]}